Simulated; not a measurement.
{"reaction": "SiH(N(CH3)2)3 + N2H4 → Si(N(CH3)2)3(NHNH2) + H2", "what": "Protolysis in the gas: the NH2NH of N2H4 takes the place of H on Si, and that leaves with its H.", "about": "One reaction of two uncharged molecules in the gas. The first is a precursor for atomic layer or chemical vapour deposition, a fragment of one or the product of its earlier exchanges, and the other a co-reactant, etchant, by-product or radical that it may meet. Such reactions run where doses overlap, and are only analogues of those on a surface. The reaction was listed by rule, so the same pair may react faster in another way, and its molecules may never have been made. Each is taken as a monomer, though some, such as BH3 and many of Al's, dimerise. Formulas show which atoms are joined, and no multiple bonds.", "method": {"program": "PySCF 2.15.1, in Gaussian basis sets with density fitting. Elements beyond Kr have scalar-relativistic core potentials, and lighter ones no relativity.", "search": "The learned potential OrbMol-v2 searched each molecule's shapes, conformers and spins. It sought the path from random guesses with the bonds half made, and by drawing the free molecules together, and followed each saddle down on both sides. Isomers of one complex are taken to interconvert freely.", "structures": "The lowest few forms of each molecule and the lowest path's saddles were relaxed in ωB97X-D3(BJ), in def2-TZVP with def2-SVP on C and H. So were that path's intermediates, and the reactants' complex and the deepest one where the potential binds them by over 34 kJ/mol, in one whole spin. That functional also gave the harmonic vibrations (by finite differences), the dipoles, the Mayer bond orders and the Hirshfeld charges, whose free atoms are spherical, spin-restricted Hartree–Fock ones.", "energies": "Single points on those structures in def2-TZVPD, with no counterpoise correction. ωB97M-V is the main method, and each molecule has the spin that is lowest in it. Open shells are unrestricted, and so is a singlet saddle, pair's complex or molecule with a partly filled d shell, where ωB97X-D3(BJ) finds that lower. Those states were tested for stability only in that functional, from which the others start. The d⁰ molecules of Cr, Ru and Os were tested too, unless a doubt says otherwise, but are taken as open shells only where all four functionals prefer that by 8 kJ/mol or more, since exact exchange favours it. Other singlet molecules are restricted and untested. r²SCAN has no exact exchange, and usually puts barriers too low. Spin–orbit coupling is left out, but for the levels of free O, OH and halogen atoms, which are from separate first-order PBE0 runs in our DFT code.", "thermal_terms": "Ideal gases at 1 bar, of rigid rotors with unscaled harmonic vibrations, each in one conformer. The entropy of modes under about 100 cm⁻¹ is damped by Grimme's formula. All the methods share these terms.", "rates": "Transition-state theory from the free reactants over each saddle, with Eckart's tunnelling. That is in series with their meeting, as hard spheres 5 Å across, and with the products' parting, by detailed balance with such a meeting (or for a single product, with its falling apart at kT/h). They're forward rates, in the limit of high pressure, with any complex in a steady state. An error of 10 kJ/mol changes one eightfold at 300 °C. The shared entropies' error can be tenfold too, and isn't in the spread."}, "known_errors": ["Against measurements on small molecules, ωB97M-V missed three of our five marks. Its reaction enthalpies are off by 7 kJ/mol on average (8%) in 27 cases with no transition metal, which passed, and by 20 (24%) in 14 with one, which missed. Its 16 rates of abstraction are off threefold on average, which passed. Its 12 other rates are off twentyfold, and their changes between like cases by 106%, which missed. The worst are its only two of transition metals: Ti(NMe2)4 with NH3 is ten million times too slow, for no known reason, and Fe(CO)4 with H2, which changes spin, 20,000 times too fast. Its 20 activation energies are off by 7 kJ/mol (42%), which missed. In that order CCSD(T), which lacks that Ti case, is off by 6%, 16%, elevenfold, eightfold and 21%. Four more cases have no calculated rate. Nearly all the rates are of silanes and germanes, and none is of Mo, W, Ru, Rh or Ir, nor of an exchange between centres, a silylation, an addition to an oxo or a transfer of O.", "In 47 random cases with a rate, most of them small, a separate search from other random starts gave one over ten times higher in 1 (2%), by 300,000 times, and over ten times lower in 2.", "DFT refines only the potential's lowest saddle for a stage, unless that fails. "], "molecules": {"SiH(N(CH3)2)3": {"spin": "singlet", "reacting_bonds": ["Si–H 1.49 Å, order 0.97"], "charges_e": ["Si +0.41"], "dipole_D": 1.03, "symmetry_number": 3}, "N2H4": {"spin": "singlet", "reacting_bonds": ["H–N 1.02 Å, order 0.99"], "dipole_D": 2.04, "symmetry_number": 2}, "Si(N(CH3)2)3(NHNH2)": {"spin": "singlet", "reacting_bonds": ["Si–N 1.73 Å, order 1.14; summed over that group's 2 donor atoms, 1.23"], "charges_e": ["Si +0.46"], "dipole_D": 1.32, "symmetry_number": 1}, "H2": {"spin": "singlet", "reacting_bonds": ["H–H 0.76 Å, order 1.00"], "dipole_D": 0.0, "symmetry_number": 2}}, "reaction_enthalpy_at_298_K_kJ_mol": {"ωB97M-V": -61.6, "PW6B95-D3(BJ)": -60.1, "PBE0-D3(BJ)": -55.5, "r²SCAN-D4": -64.2, "range": "8.7 kJ/mol, 14% of their mean size", "signs": "agree"}, "of_which_zero_point_kJ_mol": -18.6, "reaction_entropy_at_298_K_J_mol_K": -49.3, "ωB97M-V_reaction_free_energy_at_1_bar_kJ_mol": {"100 °C": -43.2, "200 °C": -38.7, "300 °C": -34.6, "400 °C": -30.9}, "paths": [{"whole_spin": "singlet", "tries": 224, "path": "The lowest found. A lower one may exist.", "stages": [{"saddle_between": "the reactants' complex and the products' complex, by descents on the potential, whose saddle is like this one", "imaginary_mode_cm-1": "1277i", "enthalpy_over_the_free_reactants_at_298_K_kJ_mol": {"ωB97M-V": 143.0, "PW6B95-D3(BJ)": 141.2, "PBE0-D3(BJ)": 132.9, "r²SCAN-D4": 127.6, "range": "15.4 kJ/mol, 11% of their mean size", "signs": "agree"}, "of_which_zero_point_kJ_mol": -3.7, "entropy_at_298_K_J_mol_K": -190.1, "parting": ["Si–H 1.95 Å, order 0.45", "H–N 1.19 Å, order 0.51"], "forming": ["Si–N 1.90 Å, order 0.74; summed over that group's 2 donor atoms, 0.80", "H–H 1.15 Å, order 0.41"], "other_bonds_between_the_two": ["Si–H 1.99 Å, order 0.16"], "charge_on_the_first_reactants_atoms_e": -0.12, "structure_Å": "C 0.00 0.00 0.00; H 1.05 0.23 -0.21; H -0.36 -0.67 -0.80; H -0.05 -0.56 0.95; N -0.80 1.21 0.07; C -2.20 0.88 0.28; H -2.81 1.79 0.34; H -2.60 0.24 -0.53; H -2.32 0.31 1.23; Si -0.13 2.74 -0.34; H -1.96 3.42 -0.24; N 1.61 2.56 -0.11; C 2.14 2.28 1.21; H 1.45 2.61 2.00; H 3.10 2.81 1.37; H 2.34 1.20 1.37; C 2.52 2.13 -1.15; H 2.05 2.24 -2.14; H 2.83 1.07 -1.03; H 3.45 2.74 -1.14; N -0.16 3.31 -1.97; C 0.56 4.50 -2.38; H 1.49 4.60 -1.80; H -0.03 5.42 -2.25; H 0.84 4.44 -3.45; C -1.34 3.07 -2.78; H -1.85 2.15 -2.45; H -1.06 2.95 -3.84; H -2.08 3.90 -2.71; N 0.73 5.14 1.06; H 0.42 5.96 0.55; H 1.54 4.77 0.57; N -0.29 4.14 0.93; H -0.55 3.80 1.85; H -1.32 4.18 0.35"}]}], "rates": {"°C": [100, 200, 300, 400], "log10_rate_constant_cm3_per_molecule_and_s": {"ωB97M-V": [-35.8, -31.5, -28.7, -26.6], "PW6B95-D3(BJ)": [-35.5, -31.3, -28.5, -26.5], "PBE0-D3(BJ)": [-34.4, -30.4, -27.8, -25.8], "r²SCAN-D4": [-33.6, -29.8, -27.3, -25.4], "range": [2.2, 1.7, 1.4, 1.2]}, "ωB97M-V_log10_chance_per_collision": [-26.4, -22.2, -19.4, -17.4], "ωB97M-V_limited_at_300_°C_by": "a saddle", "ωB97M-V_tunnelling_factor_at_the_highest_saddle": [3.6, 2.1, 1.6, 1.4]}, "run_times": ["search over shapes, conformers and spins, with the learned potential OrbMol-v2, 2 runs (29 to 33 atoms): 83 to 196 s each on 16 vCPUs (AMD EPYC).", "ωB97X-D3(BJ) relaxations and vibrations, and single points in four functionals, in PySCF, 2 runs (29 to 33 atoms): 1,733 to 3,881 s each on 16 vCPUs (AMD EPYC).", "search over shapes, conformers and spins, with the learned potential OrbMol-v2, 2 runs (2 to 6 atoms): 12 to 16 s each on 4 vCPUs (AMD EPYC, Intel Xeon).", "ωB97X-D3(BJ) relaxations and vibrations, and single points in four functionals, in PySCF, 2 runs (2 to 6 atoms): 8 to 35 s each on 4 vCPUs (AMD EPYC).", "search for a reaction's path, with the learned potential OrbMol-v2, 2 runs (35 atoms): 2,291 to 2,371 s each on 16 vCPUs (AMD EPYC).", "ωB97X-D3(BJ) saddle search and vibrations, and single points in four functionals, in PySCF (35 atoms): 3,907 s on 16 vCPUs (AMD EPYC)."]}